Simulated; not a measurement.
{"reaction": "RuOF4 + SiH2Cl2 → RuOClF3 + SiH2ClF", "what": "Exchange of ligands in the gas: F on Ru changes places with Cl on the Si of SiH2Cl2.", "about": "One reaction of two uncharged molecules in the gas. The first is a precursor for atomic layer or chemical vapour deposition, a fragment of one or the product of its earlier exchanges, and the other a co-reactant, etchant, by-product or radical that it may meet. Such reactions run where doses overlap, and are only analogues of those on a surface. The reaction was listed by rule, so the same pair may react faster in another way, and its molecules may never have been made. Each is taken as a monomer, though some, such as BH3 and many of Al's, dimerise. Formulas show which atoms are joined, and no multiple bonds.", "method": {"program": "PySCF 2.15.1, in Gaussian basis sets with density fitting. Elements beyond Kr have scalar-relativistic core potentials, and lighter ones no relativity.", "search": "The learned potential OrbMol-v2 searched each molecule's shapes, conformers and spins. It sought the path from random guesses with the bonds half made, and by drawing the free molecules together, and followed each saddle down on both sides. Isomers of one complex are taken to interconvert freely.", "structures": "The lowest few forms of each molecule and the lowest path's saddles were relaxed in ωB97X-D3(BJ), in def2-TZVP with def2-SVP on C and H. So were that path's intermediates, and the reactants' complex and the deepest one where the potential binds them by over 34 kJ/mol, in one whole spin. That functional also gave the harmonic vibrations (by finite differences), the dipoles, the Mayer bond orders and the Hirshfeld charges, whose free atoms are spherical, spin-restricted Hartree–Fock ones.", "energies": "Single points on those structures in def2-TZVPD, with no counterpoise correction. ωB97M-V is the main method, and each molecule has the spin that is lowest in it. Open shells are unrestricted, and so is a singlet saddle, pair's complex or molecule with a partly filled d shell, where ωB97X-D3(BJ) finds that lower. Those states were tested for stability only in that functional, from which the others start. The d⁰ molecules of Cr, Ru and Os were tested too, unless a doubt says otherwise, but are taken as open shells only where all four functionals prefer that by 8 kJ/mol or more, since exact exchange favours it. Other singlet molecules are restricted and untested. r²SCAN has no exact exchange, and usually puts barriers too low. Spin–orbit coupling is left out, but for the levels of free O, OH and halogen atoms, which are from separate first-order PBE0 runs in our DFT code.", "CCSD(T)": "On restricted Hartree–Fock orbitals with a frozen core, in def2-TZVPP, plus MP2's change on going to def2-QZVPP. It isn't extrapolated to a complete basis. Transition metals' outer s and p shells, and the d shells of Ga to Br and In to I, are correlated in these valence bases with no counterpoise correction, which overbinds their saddles and complexes (by up to 26 kJ/mol, or 39%, in a few tests in MP2).", "thermal_terms": "Ideal gases at 1 bar, of rigid rotors with unscaled harmonic vibrations, each in one conformer. The entropy of modes under about 100 cm⁻¹ is damped by Grimme's formula. All the methods share these terms."}, "known_errors": ["Against measurements on small molecules, ωB97M-V missed three of our five marks. Its reaction enthalpies are off by 7 kJ/mol on average (8%) in 27 cases with no transition metal, which passed, and by 20 (24%) in 14 with one, which missed. Its 16 rates of abstraction are off threefold on average, which passed. Its 12 other rates are off twentyfold, and their changes between like cases by 106%, which missed. The worst are its only two of transition metals: Ti(NMe2)4 with NH3 is ten million times too slow, for no known reason, and Fe(CO)4 with H2, which changes spin, 20,000 times too fast. Its 20 activation energies are off by 7 kJ/mol (42%), which missed. In that order CCSD(T), which lacks that Ti case, is off by 6%, 16%, elevenfold, eightfold and 21%. Four more cases have no calculated rate. Nearly all the rates are of silanes and germanes, and none is of Mo, W, Ru, Rh or Ir, nor of an exchange between centres, a silylation, an addition to an oxo or a transfer of O.", "In 47 random cases with a rate, most of them small, a separate search from other random starts gave one over ten times higher in 1 (2%), by 300,000 times, and over ten times lower in 2.", "DFT refines only the potential's lowest saddle for a stage, unless that fails. "], "molecules": {"RuOF4": {"spin": "singlet", "other_spins_over_it_kJ_mol": {"triplet": {"ωB97M-V": 39.7, "PW6B95-D3(BJ)": 29.9, "PBE0-D3(BJ)": 22.1, "r²SCAN-D4": 12.0}}, "reacting_bonds": ["Ru–F 1.83 Å, order 0.83"], "charges_e": ["Ru +1.00"], "dipole_D": 2.36, "symmetry_number": 4}, "SiH2Cl2": {"spin": "singlet", "reacting_bonds": ["Si–Cl 2.04 Å, order 1.18"], "charges_e": ["Si +0.35"], "dipole_D": 1.23, "symmetry_number": 2}, "RuOClF3": {"spin": "singlet", "reacting_bonds": ["Ru–Cl 2.20 Å, order 1.06"], "charges_e": ["Ru +0.91"], "dipole_D": 2.18, "symmetry_number": 1}, "SiH2ClF": {"spin": "singlet", "reacting_bonds": ["Si–F 1.59 Å, order 1.11"], "charges_e": ["Si +0.44"], "dipole_D": 1.38, "symmetry_number": 1}}, "reaction_enthalpy_at_298_K_kJ_mol": {"ωB97M-V": -81.2, "PW6B95-D3(BJ)": -86.9, "PBE0-D3(BJ)": -81.1, "r²SCAN-D4": -79.7, "CCSD(T)": -93.5, "range": "13.8 kJ/mol, 16% of their mean size", "signs": "agree"}, "of_which_zero_point_kJ_mol": 0.4, "reaction_entropy_at_298_K_J_mol_K": 15.7, "ωB97M-V_reaction_free_energy_at_1_bar_kJ_mol": {"100 °C": -87.0, "200 °C": -88.5, "300 °C": -90.0, "400 °C": -91.5}, "paths": [{"whole_spin": "singlet", "tries": 192, "path": "The lowest found, which DFT didn't confirm whole, so it has no rate. A lower one may exist.", "stages": [{"no_saddle_in_DFT": "The potential has one between the reactants' complex and an intermediate with both the old and the new bonds. DFT converged no saddle from it.", "electronic_energy_of_the_potentials_saddle_over_the_free_reactants_kJ_mol": {"ωB97M-V": 16.6, "PW6B95-D3(BJ)": 12.7, "PBE0-D3(BJ)": 17.7, "r²SCAN-D4": 7.8, "range": "9.9 kJ/mol, 72% of their mean size", "signs": "agree"}}, {"saddle_between": "an intermediate with both the old and the new bonds and the products' complex, by descents in DFT", "imaginary_mode_cm-1": "35i", "enthalpy_over_the_free_reactants_at_298_K_kJ_mol": {"ωB97M-V": 22.4, "PW6B95-D3(BJ)": 19.8, "PBE0-D3(BJ)": 27.4, "r²SCAN-D4": 18.1, "CCSD(T)": 17.0, "range": "10.4 kJ/mol, 50% of their mean size", "signs": "agree"}, "of_which_zero_point_kJ_mol": 2.4, "entropy_at_298_K_J_mol_K": -171.7, "parting": ["Ru–F 2.13 Å, order 0.36", "Si–Cl 2.31 Å, order 0.60"], "forming": ["Ru–Cl 2.35 Å, order 0.75", "Si–F 1.81 Å, order 0.61"], "charge_on_the_first_reactants_atoms_e": -0.04, "structure_Å": "Ru 0.00 0.00 0.00; F -1.18 0.13 -1.38; F -0.70 1.63 0.54; F -1.70 -0.62 1.11; F -0.03 -1.82 -0.35; O 1.46 0.40 -0.45; Cl -0.65 -1.38 4.76; Si -1.48 -1.06 2.85; H -2.42 0.01 3.21; H -1.84 -2.45 2.53; Cl 0.65 -0.44 2.21"}], "lowest_complexes_found": [{"what": "the reactants' complex", "enthalpy_over_the_free_reactants_at_298_K_kJ_mol": {"ωB97M-V": -12.6, "PW6B95-D3(BJ)": -13.9, "PBE0-D3(BJ)": -10.9, "r²SCAN-D4": -11.2, "range": "3.0 kJ/mol, 25% of their mean size", "signs": "agree"}, "entropy_at_298_K_J_mol_K": -135.7, "parting": ["Ru–F 1.84 Å, order 0.79", "Si–Cl 2.05 Å, order 1.10"], "forming": ["Ru–Cl 3.70 Å, order 0.04", "Si–F 3.07 Å, order 0.02"], "charge_on_the_first_reactants_atoms_e": 0.03}]}], "doubts": ["Some of these results are doubtful; see the notes after them."], "notes_on_the_results": {"doubts": ["DFT didn't confirm the potential's lowest saddle for a stage of the singlet path, so the one given is from its next, which was up to 39 kJ/mol higher."]}, "run_times": ["search over shapes, conformers and spins, with the learned potential OrbMol-v2, 4 runs (5 to 6 atoms): 13 to 30 s each on 4 vCPUs (AMD EPYC, Intel Xeon).", "ωB97X-D3(BJ) relaxations and vibrations, and single points in four functionals, in PySCF, 2 runs (6 atoms): 3,253 to 6,609 s each on 16 vCPUs (AMD EPYC).", "ωB97X-D3(BJ) relaxations and vibrations, and single points in four functionals, in PySCF, 2 runs (5 atoms): 51 to 66 s each on 4 vCPUs (AMD EPYC).", "search for a reaction's path, with the learned potential OrbMol-v2, 2 runs (11 atoms): 261 to 393 s each on 16 vCPUs (AMD EPYC).", "ωB97X-D3(BJ) saddle search and vibrations, and single points in four functionals, in PySCF, 2 runs (11 atoms): 3,618 to 7,432 s each on 16 vCPUs (AMD EPYC, Intel Xeon).", "ωB97X-D3(BJ) relaxation of a complex, its vibrations, and single points in four functionals, in PySCF (11 atoms): 2,033 s on 16 vCPUs (AMD EPYC).", "CCSD(T) in a triple-zeta basis, and MP2 in that and a quadruple-zeta one, in PySCF (11 atoms): 3,965 s on 32 vCPUs (Intel Xeon).", "CCSD(T) in a triple-zeta basis, and MP2 in that and a quadruple-zeta one, in PySCF, 2 runs (6 atoms): 455 to 816 s each on 8 vCPUs (AMD EPYC, Intel Xeon).", "CCSD(T) in a triple-zeta basis, and MP2 in that and a quadruple-zeta one, in PySCF, 2 runs (5 atoms): 50 to 63 s each on 4 vCPUs (AMD EPYC)."]}